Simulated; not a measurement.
{"formula": "Ta12NbO33", "space_group": "C2", "property": "band gap", "method": {"name": "HSE06, without phonons or spin–orbit coupling", "program": "dft", "known_error": "In our tests HSE06 gave no result for about one crystal in 500."}, "notes": ["The remaining notes are on the crystal's structure and ground state.", "Without a U, r²SCAN can turn an insulating oxide or halide with moments into a metal.", "r²SCAN can give a metal moments that are too large, or that the real one lacks, and can choose the wrong order."], "caution": "The crystal's structure or ground state is in some doubt; see the notes after the results.", "values": {"band_gap_eV": null}, "structure": {"cell": {"a": 22.361, "b": 3.836, "c": 17.788, "beta": 123.51}, "sites": [["Ta", "4c", 0.0377, 0.0048, 0.2887], ["Ta", "4c", 0.0846, 1, 0.6229], ["Ta", "4c", 0.1287, 0.5086, 0.2269], ["Ta", "4c", 0.1302, 0.9904, 0.9553], ["Ta", "4c", 0.2046, 1.0023, 0.5312], ["Ta", "4c", 0.2489, 0.4944, 0.134], ["Nb", "2a", 0, 0.2505, 0], ["O", "2b", 0, -0.0005, 0.5], ["O", "4c", 0.0235, 1.0029, 0.6729], ["O", "4c", 0.036, 0.5078, 0.1038], ["O", "4c", 0.0478, -0.001, 0.8423], ["O", "4c", 0.0516, 0.5043, 0.2727], ["O", "4c", 0.075, 0.9915, 0.0142], ["O", "4c", 0.083, 0.5001, 0.621], ["O", "4c", 0.108, 0.0061, 0.234], ["O", "4c", 0.1235, 0.0033, 0.4061], ["O", "4c", 0.1485, 1.0012, 0.5772], ["O", "4c", 0.151, 0.4931, 0.9913], ["O", "4c", 0.1723, 0.9967, 0.7493], ["O", "4c", 0.1821, 0.4998, 0.1771], ["O", "4c", 0.1957, 0.9954, 0.9185], ["O", "4c", 0.2061, 0.5041, 0.3491], ["O", "4c", 0.2221, 0.5027, 0.5198], ["O", "4c", 0.2254, 0.9948, 0.1025]], "relaxed_in": "r²SCAN", "starting_structure": "a guess, made by putting other elements into another crystal's structure, and relaxing or resizing it with learned potentials"}, "ground_state": {"method": "r²SCAN", "program": "dft", "energy_above_hull_meV_per_atom": 25, "band_gap_eV": 0.0, "band_gap_with_spin_orbit_eV": 0.0, "magnetic_order": "ferromagnetic", "kind_of_order_is_decided_in_this_method": false}, "notes_on_the_results": {"notes": ["HSE06 gave no result. The run of HSE06 didn't finish.", "The remaining notes are on the crystal's structure and ground state.", "The magnetic order is undecided, since the lowest states are too close to rank with confidence.", "The ground state's Fermi level lies about 0.4 eV below a gap of about 2.8 eV, with 1 hole between them for every 46 atoms. A functional without exact exchange, or a high symmetry, can spread out a carrier that the real crystal traps."]}, "run_times": {"this_property": ["HSE06 single point with band energies, unfinished, 2 runs (46 atoms, 24 k-points, bands at 4 k-points, spin-polarised): 10 h each on 32 vCPUs (AMD EPYC).", "PBEsol+U single point (46 atoms, 5 k-points, spin-polarised): 36 s on 4 vCPUs (AMD EPYC).", "HSE06 single point (46 atoms, 24 k-points, spin-polarised): 26 min on 32 vCPUs (AMD EPYC).", "Together these used 654 vCPU-hours."]}}